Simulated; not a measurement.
{"reaction": "Ni(tmeda)Cl2 + Al(C2H5)3 → Ni(tmeda)(C2H5)Cl + Al(C2H5)2Cl", "what": "Exchange of ligands in the gas: Cl on Ni changes places with C2H5 on the Al of Al(C2H5)3.", "abbreviations": {"tmeda": "tetramethylethylenediamine, C6H16N2"}, "about": "One reaction of two uncharged molecules in the gas. The first is a precursor for atomic layer or chemical vapour deposition, a fragment of one or the product of its earlier exchanges, and the other a co-reactant, etchant, by-product or radical that it may meet. Such reactions run where doses overlap, and are only analogues of those on a surface. The reaction was listed by rule, so the same pair may react faster in another way, and its molecules may never have been made. Each is taken as a monomer, though some, such as BH3 and many of Al's, dimerise. Formulas show which atoms are joined, and no multiple bonds.", "method": {"program": "PySCF 2.15.1, in Gaussian basis sets with density fitting. Elements beyond Kr have scalar-relativistic core potentials, and lighter ones no relativity.", "search": "The learned potential OrbMol-v2 searched each molecule's shapes, conformers and spins. It sought the path from random guesses with the bonds half made, and by drawing the free molecules together, and followed each saddle down on both sides. Isomers of one complex are taken to interconvert freely.", "structures": "The lowest few forms of each molecule and the lowest path's saddles were relaxed in ωB97X-D3(BJ), in def2-TZVP with def2-SVP on C and H. So were that path's intermediates, and the reactants' complex and the deepest one where the potential binds them by over 34 kJ/mol, in one whole spin. That functional also gave the harmonic vibrations (by finite differences), the dipoles, the Mayer bond orders and the Hirshfeld charges, whose free atoms are spherical, spin-restricted Hartree–Fock ones.", "energies": "Single points on those structures in def2-TZVPD, with no counterpoise correction. ωB97M-V is the main method, and each molecule has the spin that is lowest in it. Open shells are unrestricted, and so is a singlet saddle, pair's complex or molecule with a partly filled d shell, where ωB97X-D3(BJ) finds that lower. Those states were tested for stability only in that functional, from which the others start. The d⁰ molecules of Cr, Ru and Os were tested too, unless a doubt says otherwise, but are taken as open shells only where all four functionals prefer that by 8 kJ/mol or more, since exact exchange favours it. Other singlet molecules are restricted and untested. r²SCAN has no exact exchange, and usually puts barriers too low. Spin–orbit coupling is left out, but for the levels of free O, OH and halogen atoms, which are from separate first-order PBE0 runs in our DFT code.", "thermal_terms": "Ideal gases at 1 bar, of rigid rotors with unscaled harmonic vibrations, each in one conformer. The entropy of modes under about 100 cm⁻¹ is damped by Grimme's formula. All the methods share these terms.", "rates": "Transition-state theory from the free reactants over each saddle, with Eckart's tunnelling. That is in series with their meeting, as hard spheres 5 Å across, and with the products' parting, by detailed balance with such a meeting (or for a single product, with its falling apart at kT/h). They're forward rates, in the limit of high pressure, with any complex in a steady state. An error of 10 kJ/mol changes one eightfold at 300 °C. The shared entropies' error can be tenfold too, and isn't in the spread."}, "known_errors": ["Against measurements on small molecules, ωB97M-V missed three of our five marks. Its reaction enthalpies are off by 7 kJ/mol on average (8%) in 27 cases with no transition metal, which passed, and by 20 (24%) in 14 with one, which missed. Its 16 rates of abstraction are off threefold on average, which passed. Its 12 other rates are off twentyfold, and their changes between like cases by 106%, which missed. The worst are its only two of transition metals: Ti(NMe2)4 with NH3 is ten million times too slow, for no known reason, and Fe(CO)4 with H2, which changes spin, 20,000 times too fast. Its 20 activation energies are off by 7 kJ/mol (42%), which missed. In that order CCSD(T), which lacks that Ti case, is off by 6%, 16%, elevenfold, eightfold and 21%. Four more cases have no calculated rate. Nearly all the rates are of silanes and germanes, and none is of Mo, W, Ru, Rh or Ir, nor of an exchange between centres, a silylation, an addition to an oxo or a transfer of O.", "In 47 random cases with a rate, most of them small, a separate search from other random starts gave one over ten times higher in 1 (2%), by 300,000 times, and over ten times lower in 2.", "DFT refines only the potential's lowest saddle for a stage, unless that fails. "], "molecules": {"Ni(tmeda)Cl2": {"spin": "triplet", "reacting_bonds": ["Ni–Cl 2.21 Å, order 0.83"], "charges_e": ["Ni +0.28"], "dipole_D": 8.09, "symmetry_number": 2}, "Al(C2H5)3": {"spin": "singlet", "reacting_bonds": ["Al–C 1.96 Å, order 1.03"], "charges_e": ["Al +0.57"], "dipole_D": 0.0, "symmetry_number": 3}, "Ni(tmeda)(C2H5)Cl": {"spin": "triplet", "other_spins_over_it_kJ_mol": {"singlet": {"ωB97M-V": 5.0, "PW6B95-D3(BJ)": -2.2, "PBE0-D3(BJ)": 8.0, "r²SCAN-D4": -17.7}}, "reacting_bonds": ["Ni–C 1.99 Å, order 0.94"], "charges_e": ["Ni +0.24"], "dipole_D": 7.34, "symmetry_number": 1}, "Al(C2H5)2Cl": {"spin": "singlet", "reacting_bonds": ["Al–Cl 2.11 Å, order 1.14"], "charges_e": ["Al +0.56"], "dipole_D": 2.16, "symmetry_number": 2}}, "reaction_enthalpy_at_298_K_kJ_mol": {"ωB97M-V": 22.1, "PW6B95-D3(BJ)": 21.6, "PBE0-D3(BJ)": 22.7, "r²SCAN-D4": 16.6, "range": "6.1 kJ/mol, 29% of their mean size", "signs": "agree"}, "of_which_zero_point_kJ_mol": -0.2, "reaction_entropy_at_298_K_J_mol_K": 3.7, "ωB97M-V_reaction_free_energy_at_1_bar_kJ_mol": {"100 °C": 20.6, "200 °C": 20.0, "300 °C": 19.3, "400 °C": 18.7}, "paths": [{"whole_spin": "triplet", "tries": 115, "path": "The lowest found. A lower one may exist.", "stages": [{"no_barrier": "On the potential the free products can fall together into the reactants' complex with no barrier. ωB97X-D3(BJ) single points at 19 places on that approach, from -5 to -127 kJ/mol over those molecules in their lowest spins, show none over 4 kJ/mol, though one between two of them wouldn't show, and that functional and basis tend to bind more than ωB97M-V does."}], "lowest_complexes_found": [{"what": "the products' complex", "enthalpy_over_the_free_reactants_at_298_K_kJ_mol": {"ωB97M-V": -113.7, "PW6B95-D3(BJ)": -119.6, "PBE0-D3(BJ)": -111.5, "r²SCAN-D4": -117.8, "range": "8.1 kJ/mol, 7% of their mean size", "signs": "agree"}, "entropy_at_298_K_J_mol_K": -197.7, "parting": ["Ni–Cl 2.52 Å, order 0.31", "Al–C 4.47 Å, order 0.00"], "forming": ["Ni–C 2.01 Å, order 0.90", "Al–Cl 2.24 Å, order 0.74"], "other_bonds_between_the_two": ["Cl–Al 2.25 Å, order 0.70"], "charge_on_the_first_reactants_atoms_e": 0.29, "spin_on_them": 1.76}, {"what": "the reactants' complex", "enthalpy_over_the_free_reactants_at_298_K_kJ_mol": {"ωB97M-V": -91.5, "PW6B95-D3(BJ)": -101.6, "PBE0-D3(BJ)": -86.4, "r²SCAN-D4": -92.2, "range": "15.2 kJ/mol, 16% of their mean size", "signs": "agree"}, "entropy_at_298_K_J_mol_K": -212.0, "parting": ["Ni–Cl 2.49 Å, order 0.42", "Al–C 2.01 Å, order 0.83"], "forming": ["Ni–C 2.57 Å, order 0.24", "Al–Cl 2.28 Å, order 0.61"], "other_bonds_between_the_two": ["Ni–Al 2.58 Å, order 0.18", "Ni–C 2.57 Å, order 0.23"], "charge_on_the_first_reactants_atoms_e": 0.17, "spin_on_them": 1.9}]}], "rates": {"no_saddle": "The methods enter only by the reaction's free energy, so their agreement says nothing of the rate's error.", "°C": [100, 200, 300, 400], "log10_rate_constant_cm3_per_molecule_and_s": {"ωB97M-V": [-12.5, -11.8, -11.3, -10.9], "PW6B95-D3(BJ)": [-12.4, -11.7, -11.2, -10.9], "PBE0-D3(BJ)": [-12.6, -11.8, -11.3, -11.0], "r²SCAN-D4": [-11.7, -11.2, -10.8, -10.5], "range": [0.9, 0.6, 0.5, 0.5]}, "ωB97M-V_log10_chance_per_collision": [-2.9, -2.2, -1.8, -1.5], "ωB97M-V_limited_at_300_°C_by": "the products' parting, so this is only a ceiling, and the need to line up can make the real rate far lower"}, "doubts": ["Some of these results are doubtful; see the notes after them."], "notes_on_the_results": {"doubts": ["Ni(tmeda)(C2H5)Cl is lower as a singlet in PW6B95-D3(BJ) (2 kJ/mol) and r²SCAN-D4 (18 kJ/mol), but every method's values are for the triplet."]}, "run_times": ["search over shapes, conformers and spins, with the learned potential OrbMol-v2, 2 runs (27 to 33 atoms): 150 to 179 s each on 16 vCPUs (AMD EPYC).", "ωB97X-D3(BJ) relaxations and vibrations, and single points in four functionals, in PySCF, 2 runs (27 to 33 atoms): 5,583 to 7,493 s each on 16 vCPUs (AMD EPYC, Intel Xeon).", "search over shapes, conformers and spins, with the learned potential OrbMol-v2, 2 runs (16 to 22 atoms): 55 to 98 s each on 4 vCPUs (AMD EPYC).", "ωB97X-D3(BJ) relaxations and vibrations, and single points in four functionals, in PySCF, 2 runs (16 to 22 atoms): 462 to 856 s each on 8 vCPUs (AMD EPYC).", "search for a reaction's path, with the learned potential OrbMol-v2 (49 atoms): 2,877 s on 16 vCPUs (AMD EPYC).", "ωB97X-D3(BJ) single points along a path, in PySCF (49 atoms): 15,335 s on 32 vCPUs (AMD EPYC).", "ωB97X-D3(BJ) relaxation of a complex, its vibrations, and single points in four functionals, in PySCF, 2 runs (49 atoms): 42,659 to 47,855 s each on 32 vCPUs (Intel Xeon)."]}